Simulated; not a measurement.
{"property": "binding of a point defect to a dislocation", "host": "W", "host_structure": "bcc", "dislocation": "1/2⟨111⟩ 71° mixed dislocation", "burgers_vector": "1/2⟨111⟩, 2.73 Å long", "line": "⟨111⟩", "glide_plane": "{110}", "defect": "Ni in place of W", "series": ["Substitutes for W, and its vacancy, at the 1/2⟨111⟩ 71° mixed dislocation in W, by defect", "Ni in place of W at the dislocations of W, by dislocation", "Substitutional Ni at the 1/2⟨111⟩ 71° mixed dislocation in bcc elements, by host"], "definition": "The defect's energy in the perfect crystal less that at its best place found at the core, each over the same cell without it, so that a positive value means attraction. The defect is defined by the atoms added and removed, and may take any shape.", "cell": "A periodic cell of 609 atoms, 8.2 Å long along the line, has two straight dislocations of opposite sign. Each lies 22 Å from the nearest other, and the cell was strained to cancel its mean normal stresses across the line, which leaves shear stresses of up to 0.9 GPa. One dislocation takes the defect.", "method": "Plane-wave PAW DFT in our DFT code, at 0 K, with no vibrations or spin–orbit coupling. Every run has a cutoff of 330 eV (the middle of its fade, and below the program's default for many elements), with our DFT code's larger frozen core for W, and Gaussian smearing of 0.25 eV. PBEsol relaxed the structures, at its own lattice. The values in r²SCAN and RPBE are single points on those, scaled to each one's own volume. Each supercell's energy follows our DFT code's search for lower electronic states, magnetic ones included. The reference is a perfect supercell of 216 atoms with the same length along the line. Forces are under 0.02 eV/Å, with the atoms over 11 Å across the line from the defect held, on a 1×1×2 k-mesh that is shifted by a quarter step. Half-shifted meshes of 2×2×8 and 3×3×8 in the two cells, run from the same moments with no new search, change PBEsol's binding by -0.06 eV, which is added to each method's value. They also decide between places within 0.08 eV.", "search": "At the core the learned potential PET-OMat made 31 relaxations, from unlike sites and from random leaps. DFT relaxed 5 structures: the lowest of those and some sites picked for their strain or bonding. The perfect crystal was searched likewise, with 1 in DFT.", "known_errors": "This kind of calculation narrowly missed its check against measurements. r²SCAN gave 9 of 13 bindings within a factor of 1.5 (median error 18%), while H in Al, N in Fe, O in Ta and Ag in Al were 36 to 70% too weak. Differences between like cases had 13 of 16 signs right, but a median error of 53%, where 50% was allowed. That covers only the hosts Al, Fe, Ni, Cu, Ag, Ta and W. In a test with embedded-atom potentials, this cell bound a vacancy 9% more strongly in W and 9% more strongly in Fe than a cell over twice as wide. In 5 DFT repeats, a line at least half as long again changed the binding by 0.015 eV (3%) on average. In 11 random cases, a search twice as wide and from another seed changed none by over 0.03 eV (3%). On nine bindings in Al, Cu, Mo and W, eight of them in smaller cells, r²SCAN in VASP differed by 0.012 eV (2%) on average, and by at most 0.035 eV (9%). On 27 in Al, Nb and Ta it differed by 0.029 eV (4%) on average, and most for Fe, whose moments differed too: by 0.12 eV (14%) in Ta, and by 0.23 eV in Nb, where our DFT code found no binding. In 58 tests of r²SCAN, PBEsol and RPBE on small cells, these settings gave forces within 0.5% of those at 600 eV with the default cores.", "binding_energy_eV": {"PBEsol": 1.65, "r²SCAN": 1.66, "RPBE": 1.46}, "agreement": "All find attraction. They span 0.20 eV, or 13% of their mean size.", "by_place": {"about": "PBEsol's binding at each unlike place that it relaxed, on the relaxations' mesh, plus the finer meshes' change of the best place's binding. So the other rows can be 0.1 eV off.", "columns": ["x from the core's middle (Å)", "y", "the clean site's volume (% over the crystal's)", "nearest atoms", "binding (eV)"], "rows": [[-1.2, -0.6, -3.1, "11 W at 2.43–2.99 Å", 1.65], [1.2, -0.6, -2.9, "11 W at 2.43–3.00 Å", 1.62], [-2.0, 1.8, 13.0, "10 W at 2.57–3.10 Å", 0.61], [0.0, -2.8, -5.1, "14 W at 2.59–3.18 Å", 0.51], [-16.2, 0.2, -0.1, "14 W at 2.71–3.12 Å", 0.0, "between the dislocations"]]}, "structures_in_PBEsol": {"about": "Of the main states. Atoms are given in Å from the guest, with z along the line, and at the core y normal to {110}. The crystal's nearest neighbours are 2.73 Å apart. A Löwdin charge depends on its basis, and suits only a comparison of the two places.", "clean_core": {"atoms_unlike_the_crystal's_by_common_neighbour_analysis_in_2.73_ang_of_line": {"other": 4}}, "at_the_core": {"ang_from_the_core's_middle": 1.3, "side": "the extra half-plane's (compressed)", "clean_site's_Voronoi_volume_percent_over_the_crystal's": -3.1, "nearest_atoms": "11 W at 2.43–2.99 Å", "ang_off_its_site": 0.13, "host_atoms_that_moved_over_0.3_bonds": 0, "Lowdin_charge_e": 0.46, "moment_added_to_the_cell_muB": 0.0, "atoms": ["Ni 0.00 0.00 0.00", "W 2.25 0.18 0.91", "W -2.27 0.29 -0.81", "W 1.20 -2.13 -0.89", "W -1.25 -2.07 0.99", "W 0.01 0.09 -2.68", "W 0.03 0.12 2.72", "W -0.24 2.43 1.30", "W -0.29 2.41 -1.40", "W 2.30 0.14 -1.76", "W -1.25 -2.07 -1.73", "W -2.31 0.25 1.88", "W 1.20 -2.12 1.83", "W 2.89 2.52 -0.24", "W -3.11 2.59 0.26"]}, "in_the_perfect_crystal": {"nearest_atoms": "14 W at 2.71–3.13 Å", "ang_off_its_site": 0.01, "host_atoms_that_moved_over_0.3_bonds": 0, "Lowdin_charge_e": 0.48, "moment_added_to_the_cell_muB": 0.0, "atoms": ["Ni 0.00 0.00 0.00", "W -1.28 -2.21 0.91", "W 1.29 -2.21 -0.90", "W -2.56 0.01 -0.90", "W 0.00 0.02 -2.72", "W 2.57 0.01 0.91", "W 0.00 0.01 2.73", "W 1.29 2.23 -0.90", "W -1.28 2.24 0.91", "W -1.27 -2.19 -1.80", "W 1.27 -2.19 1.80", "W -2.54 0.01 1.81", "W 2.55 0.01 -1.80", "W -1.27 2.22 -1.80", "W 1.27 2.22 1.81"]}}, "run_times": ["PBEsol relaxation of the host alone in the dipole's cell, with a search for lower electronic states, in our DFT code (609 atoms): 134 s on one H200.", "a search of a defect's sites and shapes, with the learned potential PET-OMat, 2 runs (216 to 609 atoms): 37 to 135 s each on 16 vCPUs (AMD EPYC).", "PBEsol relaxation of the defect in the dipole's cell, with a search for lower electronic states, in our DFT code, 5 runs (609 atoms): 130 to 163 s each on one H100.", "PBEsol single point of the host alone in the dipole's cell, on a finer mesh, in our DFT code (609 atoms): 82 s on one H100.", "PBEsol single point of the defect in the dipole's cell, on a finer mesh, in our DFT code, 2 runs (609 atoms): 88 to 91 s each on one H100.", "r²SCAN single point of the defect in the dipole's cell, with a search for lower electronic states, in our DFT code (609 atoms): 204 s on one H100.", "r²SCAN single point of the host alone in the dipole's cell, with a search for lower electronic states, in our DFT code (609 atoms): 190 s on one H200.", "RPBE single point of the defect in the dipole's cell, with a search for lower electronic states, in our DFT code (609 atoms): 109 s on one H100.", "RPBE single point of the host alone in the dipole's cell, with a search for lower electronic states, in our DFT code (609 atoms): 99 s on one H100.", "PBEsol relaxation of the host alone in the perfect supercell, with a search for lower electronic states, in our DFT code (216 atoms): 1,036 s on 8 vCPUs (AMD EPYC).", "PBEsol relaxation of the defect in the perfect supercell, with a search for lower electronic states, in our DFT code (216 atoms): 1,538 s on 8 vCPUs (Intel Xeon).", "PBEsol single point of the host alone in the perfect supercell, on a finer mesh, in our DFT code (216 atoms): 25 s on one H200.", "PBEsol single point of the defect in the perfect supercell, on a finer mesh, in our DFT code (216 atoms): 26 s on one H100.", "r²SCAN single point of the defect in the perfect supercell, with a search for lower electronic states, in our DFT code (216 atoms): 32 s on one H100.", "r²SCAN single point of the host alone in the perfect supercell, with a search for lower electronic states, in our DFT code (216 atoms): 1,299 s on 8 vCPUs (AMD EPYC).", "RPBE single point of the defect in the perfect supercell, with a search for lower electronic states, in our DFT code (216 atoms): 20 s on one H100.", "RPBE single point of the host alone in the perfect supercell, with a search for lower electronic states, in our DFT code (216 atoms): 767 s on 8 vCPUs (AMD EPYC)."]}